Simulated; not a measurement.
{"series": "Selective deposition: MoO₂Cl₂ [dichlorodioxomolybdenum] on a layer of each inhibitor on bare NiSi(010), in the setting Pnma, whose b is the shortest axis", "what_changes": "the inhibitor", "about": "These values are gathered from the members' own records, and the series may have further members that aren't given here. A pair of members is compared in the methods that have both. The methods disagree on it if two put it in opposite orders, each by more than any stated margin, and it's otherwise too close to tell if one is within that margin. Signs are counted likewise. A percentage is null where the mean size is within the margin. Agreement between methods doesn't show that they're right.", "quantities": [{"quantity": "the whole precursor's adsorption energy on the full layer, in eV", "methods_and_checks": ["Plane-wave PAW DFT on slabs in the DFT code. Learned potentials proposed the structures, r²SCAN+rVV10 converged them, and any other method is a single point on those. Energies have no zero-point terms. Each member has the fastest of its searched reactions, by transition-state theory at 250 °C and 10 Pa, so the sort can change along the series. A product can fall back until its by-product leaves, or until a further step uses it up, which is assumed to take a second. An H atom that splits off an arriving molecule on a metal is assumed not to return. The layer is one packing in a small periodic cell, on an ideal slab, and a missing molecule repeats in every cell. A real layer has a range of gaps, and boundaries and dirt, and can spread aside to make room. A co-reactant can also change it, as by hydrolysing a silane's remaining ligands. So these numbers don't say whether a real film grows. No barrier in a layer has been checked against a measurement. Forty cases on layers were searched again, from another seed and with twice the effort. In r²SCAN+rVV10, 76 bound states moved by 0.06 eV on average (5% of the binding), and three were lower by 0.2 to 0.9 eV. 126 reactions' tops moved by 0.15 eV (13% of their mean distance from the gas's level): 12 were lower by 0.2 to 1.3 eV, and 14 higher by 0.2 to 1.0. So the fastest rate at 250 °C moved over a hundredfold on 17 of 75 faces. Both searches share their potentials and their rules for sites, and can miss the same path. These are calculated steps on ideal slabs, and no forecast of whether or where a film grows, even where the methods agree. A rule that we built on such steps called 22 of 50 published cases of selective deposition rightly (44%), where always saying “no selectivity” gets 25."], "members": [{"member": "BuSH [butanethiol]", "r²SCAN+rVV10": -0.87, "rev-vdW-DF2": -0.72, "optB88-vdW": -0.99}, {"member": "aniline", "r²SCAN+rVV10": -0.72, "rev-vdW-DF2": -0.64, "optB88-vdW": -0.86}]}, {"quantity": "the energy of the fastest reaction's top on the full layer, from the reactants, in eV", "methods_and_checks": ["Plane-wave PAW DFT on slabs in the DFT code. Learned potentials proposed the structures, r²SCAN+rVV10 converged them, and any other method is a single point on those. Energies have no zero-point terms. Each member has the fastest of its searched reactions, by transition-state theory at 250 °C and 10 Pa, so the sort can change along the series. A product can fall back until its by-product leaves, or until a further step uses it up, which is assumed to take a second. An H atom that splits off an arriving molecule on a metal is assumed not to return. The layer is one packing in a small periodic cell, on an ideal slab, and a missing molecule repeats in every cell. A real layer has a range of gaps, and boundaries and dirt, and can spread aside to make room. A co-reactant can also change it, as by hydrolysing a silane's remaining ligands. So these numbers don't say whether a real film grows. No barrier in a layer has been checked against a measurement. Forty cases on layers were searched again, from another seed and with twice the effort. In r²SCAN+rVV10, 76 bound states moved by 0.06 eV on average (5% of the binding), and three were lower by 0.2 to 0.9 eV. 126 reactions' tops moved by 0.15 eV (13% of their mean distance from the gas's level): 12 were lower by 0.2 to 1.3 eV, and 14 higher by 0.2 to 1.0. So the fastest rate at 250 °C moved over a hundredfold on 17 of 75 faces. Both searches share their potentials and their rules for sites, and can miss the same path. These are calculated steps on ideal slabs, and no forecast of whether or where a film grows, even where the methods agree. A rule that we built on such steps called 22 of 50 published cases of selective deposition rightly (44%), where always saying “no selectivity” gets 25."], "members": [{"member": "BuSH [butanethiol]", "note": "[C₄H₉S]* + MoO₂Cl₂ → Cl* + [C₄H₉S]MoO₂Cl, where the inhibitor's group is in square brackets. Its top is a constrained structure, and no saddle. Its products apart lie higher still.", "r²SCAN+rVV10": -0.32, "rev-vdW-DF2": -0.15, "optB88-vdW": -0.38}, {"member": "aniline", "note": "[C₆H₅N]H* + MoO₂Cl₂ → [C₆H₅N]MoOCl₂(OH)*, where the inhibitor's group is in square brackets.", "r²SCAN+rVV10": 0.31, "rev-vdW-DF2": 0.62, "optB88-vdW": 0.44}]}, {"quantity": "the whole precursor's adsorption energy on the layer with one molecule missing, in eV", "methods_and_checks": ["Plane-wave PAW DFT on slabs in the DFT code. Learned potentials proposed the structures, r²SCAN+rVV10 converged them, and any other method is a single point on those. Energies have no zero-point terms. Each member has the fastest of its searched reactions, by transition-state theory at 250 °C and 10 Pa, so the sort can change along the series. A product can fall back until its by-product leaves, or until a further step uses it up, which is assumed to take a second. An H atom that splits off an arriving molecule on a metal is assumed not to return. The layer is one packing in a small periodic cell, on an ideal slab, and a missing molecule repeats in every cell. A real layer has a range of gaps, and boundaries and dirt, and can spread aside to make room. A co-reactant can also change it, as by hydrolysing a silane's remaining ligands. So these numbers don't say whether a real film grows. No barrier in a layer has been checked against a measurement. Forty cases on layers were searched again, from another seed and with twice the effort. In r²SCAN+rVV10, 76 bound states moved by 0.06 eV on average (5% of the binding), and three were lower by 0.2 to 0.9 eV. 126 reactions' tops moved by 0.15 eV (13% of their mean distance from the gas's level): 12 were lower by 0.2 to 1.3 eV, and 14 higher by 0.2 to 1.0. So the fastest rate at 250 °C moved over a hundredfold on 17 of 75 faces. Both searches share their potentials and their rules for sites, and can miss the same path. These are calculated steps on ideal slabs, and no forecast of whether or where a film grows, even where the methods agree. A rule that we built on such steps called 22 of 50 published cases of selective deposition rightly (44%), where always saying “no selectivity” gets 25."], "members": [{"member": "BuSH [butanethiol]", "r²SCAN+rVV10": -0.69, "rev-vdW-DF2": -0.58, "optB88-vdW": -0.74}, {"member": "aniline", "r²SCAN+rVV10": -2.76, "rev-vdW-DF2": -2.21, "optB88-vdW": -2.41}], "agreement": {"margin": 0.1, "all methods": {"on_each_member's_sign": {"agree": 2, "disagree": 0}, "on_each_pair's_order": {"agree": 1, "disagree": 0}}, "rev-vdW-DF2 against r²SCAN+rVV10": {"on_each_member's_sign": {"agree": 2, "disagree": 0}, "on_each_pair's_order": {"agree": 1, "disagree": 0}, "mean_difference": 0.33, "mean_absolute_difference_as_percent_of_the_mean_size": 19.1, "mean_absolute_difference_in_changes_between_members_as_percent_of_their_mean_size": 21.3}, "optB88-vdW against r²SCAN+rVV10": {"on_each_member's_sign": {"agree": 2, "disagree": 0}, "on_each_pair's_order": {"agree": 1, "disagree": 0}, "mean_difference": 0.15, "mean_absolute_difference_as_percent_of_the_mean_size": 11.6, "mean_absolute_difference_in_changes_between_members_as_percent_of_their_mean_size": 19.3}}}]}